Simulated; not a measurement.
{"series": "Pairs of O on a site of C with a defect on a site of C in diamond, at the charge -2", "what_changes": "the partner", "about": "These values are gathered from the members' own records, and the series may have further members that aren't given here. A pair of members is compared in the methods that have both. The methods disagree on it if two put it in opposite orders, each by more than any stated margin, and it's otherwise too close to tell if one is within that margin. Signs are counted likewise. A percentage is null where the mean size is within the margin. Agreement between methods doesn't show that they're right.", "quantities": [{"quantity": "the relaxation volume with the Fermi level tied to the valence band's edge, in Å³", "methods_and_checks": ["Plane-wave PAW DFT, from supercells' stresses, with each method on its own lattice. Against measurements, and as a share of their mean size, HSE06 missed the volumes of 12 dopants in Si, Ge, GaAs and diamond by 20% on average, the pressure shifts of 16 levels in Si, Ge, GaAs and InP by 19%, and the traceless dipoles of 6 defects in Si and diamond by 26%, with every clear sign right. Most of those levels' shifts are largely the band's own. No other host was checked, and so no oxide or nitride."], "members": [{"member": "Be on a site of C", "HSE06": 6.1, "DD-r²SCAN": 6.2, "r²SCAN": 6.3}, {"member": "Mg on a site of C", "HSE06": 12.3, "DD-r²SCAN": 12.4, "r²SCAN": 12.7}], "agreement": {"margin": 0.7, "all methods": {"on_each_member's_sign": {"agree": 2, "disagree": 0}, "on_each_pair's_order": {"agree": 1, "disagree": 0}}, "DD-r²SCAN against HSE06": {"on_each_member's_sign": {"agree": 2, "disagree": 0}, "on_each_pair's_order": {"agree": 1, "disagree": 0}, "mean_difference": 0.1, "mean_absolute_difference_as_percent_of_the_mean_size": 1.1, "mean_absolute_difference_in_changes_between_members_as_percent_of_their_mean_size": 0.0}, "r²SCAN against HSE06": {"on_each_member's_sign": {"agree": 2, "disagree": 0}, "on_each_pair's_order": {"agree": 1, "disagree": 0}, "mean_difference": 0.3, "mean_absolute_difference_as_percent_of_the_mean_size": 3.3, "mean_absolute_difference_in_changes_between_members_as_percent_of_their_mean_size": 3.2}}}]}